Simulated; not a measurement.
{"series": "Selective deposition: SiH₂I₂ [diiodosilane] on a layer of aniline on each surface", "what_changes": "the surface", "about": "These values are gathered from the members' own records, and the series may have further members that aren't given here. A pair of members is compared in the methods that have both. The methods disagree on it if two put it in opposite orders, each by more than any stated margin, and it's otherwise too close to tell if one is within that margin. Signs are counted likewise. A percentage is null where the mean size is within the margin. Agreement between methods doesn't show that they're right.", "quantities": [{"quantity": "the whole precursor's adsorption energy on the full layer, in eV", "methods_and_checks": ["Plane-wave PAW DFT on slabs in the DFT code. Learned potentials proposed the structures, r²SCAN+rVV10 converged them, and any other method is a single point on those. Energies have no zero-point terms. Each member has the fastest of its searched reactions, by transition-state theory at 250 °C and 10 Pa, so the sort can change along the series. A product can fall back until its by-product leaves, or until a further step uses it up, which is assumed to take a second. An H atom that splits off an arriving molecule on a metal is assumed not to return. The layer is one packing in a small periodic cell, on an ideal slab, and a missing molecule repeats in every cell. A real layer has a range of gaps, and boundaries and dirt, and can spread aside to make room. A co-reactant can also change it, as by hydrolysing a silane's remaining ligands. So these numbers don't say whether a real film grows. No barrier in a layer has been checked against a measurement. Forty cases on layers were searched again, from another seed and with twice the effort. In r²SCAN+rVV10, 76 bound states moved by 0.06 eV on average (5% of the binding), and three were lower by 0.2 to 0.9 eV. 126 reactions' tops moved by 0.15 eV (13% of their mean distance from the gas's level): 12 were lower by 0.2 to 1.3 eV, and 14 higher by 0.2 to 1.0. So the fastest rate at 250 °C moved over a hundredfold on 17 of 75 faces. Both searches share their potentials and their rules for sites, and can miss the same path. These are calculated steps on ideal slabs, and no forecast of whether or where a film grows, even where the methods agree. A rule that we built on such steps called 22 of 50 published cases of selective deposition rightly (44%), where always saying “no selectivity” gets 25."], "members": [{"member": "bare Cu(111)", "r²SCAN+rVV10": -0.3, "rev-vdW-DF2": -0.3, "optB88-vdW": -0.44}, {"member": "bare TiN(100)", "r²SCAN+rVV10": -0.36, "rev-vdW-DF2": -0.32, "optB88-vdW": -0.46}, {"member": "bare W(110)", "r²SCAN+rVV10": -0.66, "rev-vdW-DF2": -0.59, "optB88-vdW": -0.74}], "agreement": {"margin": 0.1, "all methods": {"on_each_member's_sign": {"agree": 3, "disagree": 0}, "on_each_pair's_order": {"agree": 2, "disagree": 0, "too_close_to_tell": 1}}, "rev-vdW-DF2 against r²SCAN+rVV10": {"on_each_member's_sign": {"agree": 3, "disagree": 0}, "on_each_pair's_order": {"agree": 2, "disagree": 0, "too_close_to_tell": 1}, "mean_difference": 0.0367, "mean_absolute_difference_as_percent_of_the_mean_size": 8.3, "mean_absolute_difference_in_changes_between_members_as_percent_of_their_mean_size": 19.4}, "optB88-vdW against r²SCAN+rVV10": {"on_each_member's_sign": {"agree": 3, "disagree": 0}, "on_each_pair's_order": {"agree": 2, "disagree": 0, "too_close_to_tell": 1}, "mean_difference": -0.107, "mean_absolute_difference_as_percent_of_the_mean_size": 24.2, "mean_absolute_difference_in_changes_between_members_as_percent_of_their_mean_size": 16.7}}}, {"quantity": "the energy of the fastest reaction's top on the full layer, from the reactants, in eV", "methods_and_checks": ["Plane-wave PAW DFT on slabs in the DFT code. Learned potentials proposed the structures, r²SCAN+rVV10 converged them, and any other method is a single point on those. Energies have no zero-point terms. Each member has the fastest of its searched reactions, by transition-state theory at 250 °C and 10 Pa, so the sort can change along the series. A product can fall back until its by-product leaves, or until a further step uses it up, which is assumed to take a second. An H atom that splits off an arriving molecule on a metal is assumed not to return. The layer is one packing in a small periodic cell, on an ideal slab, and a missing molecule repeats in every cell. A real layer has a range of gaps, and boundaries and dirt, and can spread aside to make room. A co-reactant can also change it, as by hydrolysing a silane's remaining ligands. So these numbers don't say whether a real film grows. No barrier in a layer has been checked against a measurement. Forty cases on layers were searched again, from another seed and with twice the effort. In r²SCAN+rVV10, 76 bound states moved by 0.06 eV on average (5% of the binding), and three were lower by 0.2 to 0.9 eV. 126 reactions' tops moved by 0.15 eV (13% of their mean distance from the gas's level): 12 were lower by 0.2 to 1.3 eV, and 14 higher by 0.2 to 1.0. So the fastest rate at 250 °C moved over a hundredfold on 17 of 75 faces. Both searches share their potentials and their rules for sites, and can miss the same path. These are calculated steps on ideal slabs, and no forecast of whether or where a film grows, even where the methods agree. A rule that we built on such steps called 22 of 50 published cases of selective deposition rightly (44%), where always saying “no selectivity” gets 25."], "members": [{"member": "bare Cu(111)", "note": "SiH₂I₂ → SiH₂I* + I*. Its top is a constrained structure, and no saddle.", "r²SCAN+rVV10": 3.0, "rev-vdW-DF2": 3.04, "optB88-vdW": 2.99}, {"member": "bare TiN(100)", "note": "SiH₂I₂ → SiH₂I* + I*. Its top is a constrained structure, and no saddle.", "r²SCAN+rVV10": 0.81, "rev-vdW-DF2": 0.91, "optB88-vdW": 0.71}, {"member": "bare W(110)", "note": "[C₆H₅N]H* + SiH₂I₂ → [C₆H₅N]SiH₂I* + HI, where the inhibitor's group is in square brackets, and the product has changes beyond this equation (2 H parted from the Si). Its top is a constrained structure, and no saddle. Somewhere on its path other bonds changed too, or an inhibitor was pushed up.", "r²SCAN+rVV10": -0.72, "rev-vdW-DF2": -0.51, "optB88-vdW": -0.42}], "agreement": {"margin": 0.1, "all methods": {"on_each_member's_sign": {"agree": 3, "disagree": 0}, "on_each_pair's_order": {"agree": 3, "disagree": 0}}, "rev-vdW-DF2 against r²SCAN+rVV10": {"on_each_member's_sign": {"agree": 3, "disagree": 0}, "on_each_pair's_order": {"agree": 3, "disagree": 0}, "mean_difference": 0.117, "mean_absolute_difference_as_percent_of_the_mean_size": 7.7, "mean_absolute_difference_in_changes_between_members_as_percent_of_their_mean_size": 4.6}, "optB88-vdW against r²SCAN+rVV10": {"on_each_member's_sign": {"agree": 3, "disagree": 0}, "on_each_pair's_order": {"agree": 3, "disagree": 0}, "mean_difference": 0.0633, "mean_absolute_difference_as_percent_of_the_mean_size": 9.1, "mean_absolute_difference_in_changes_between_members_as_percent_of_their_mean_size": 10.8}}}, {"quantity": "the whole precursor's adsorption energy on the layer with one molecule missing, in eV", "methods_and_checks": ["Plane-wave PAW DFT on slabs in the DFT code. Learned potentials proposed the structures, r²SCAN+rVV10 converged them, and any other method is a single point on those. Energies have no zero-point terms. Each member has the fastest of its searched reactions, by transition-state theory at 250 °C and 10 Pa, so the sort can change along the series. A product can fall back until its by-product leaves, or until a further step uses it up, which is assumed to take a second. An H atom that splits off an arriving molecule on a metal is assumed not to return. The layer is one packing in a small periodic cell, on an ideal slab, and a missing molecule repeats in every cell. A real layer has a range of gaps, and boundaries and dirt, and can spread aside to make room. A co-reactant can also change it, as by hydrolysing a silane's remaining ligands. So these numbers don't say whether a real film grows. No barrier in a layer has been checked against a measurement. Forty cases on layers were searched again, from another seed and with twice the effort. In r²SCAN+rVV10, 76 bound states moved by 0.06 eV on average (5% of the binding), and three were lower by 0.2 to 0.9 eV. 126 reactions' tops moved by 0.15 eV (13% of their mean distance from the gas's level): 12 were lower by 0.2 to 1.3 eV, and 14 higher by 0.2 to 1.0. So the fastest rate at 250 °C moved over a hundredfold on 17 of 75 faces. Both searches share their potentials and their rules for sites, and can miss the same path. These are calculated steps on ideal slabs, and no forecast of whether or where a film grows, even where the methods agree. A rule that we built on such steps called 22 of 50 published cases of selective deposition rightly (44%), where always saying “no selectivity” gets 25."], "members": [{"member": "bare Cu(111)", "rev-vdW-DF2": -0.36, "optB88-vdW": -0.52}, {"member": "bare TiN(100)", "r²SCAN+rVV10": -0.77, "rev-vdW-DF2": -0.69, "optB88-vdW": -0.9}, {"member": "bare W(110)", "r²SCAN+rVV10": -3.94, "rev-vdW-DF2": -3.53, "optB88-vdW": -3.39}]}, {"quantity": "the energy of the fastest reaction's top on the layer with one molecule missing, from the reactants, in eV", "methods_and_checks": ["Plane-wave PAW DFT on slabs in the DFT code. Learned potentials proposed the structures, r²SCAN+rVV10 converged them, and any other method is a single point on those. Energies have no zero-point terms. Each member has the fastest of its searched reactions, by transition-state theory at 250 °C and 10 Pa, so the sort can change along the series. A product can fall back until its by-product leaves, or until a further step uses it up, which is assumed to take a second. An H atom that splits off an arriving molecule on a metal is assumed not to return. The layer is one packing in a small periodic cell, on an ideal slab, and a missing molecule repeats in every cell. A real layer has a range of gaps, and boundaries and dirt, and can spread aside to make room. A co-reactant can also change it, as by hydrolysing a silane's remaining ligands. So these numbers don't say whether a real film grows. No barrier in a layer has been checked against a measurement. Forty cases on layers were searched again, from another seed and with twice the effort. In r²SCAN+rVV10, 76 bound states moved by 0.06 eV on average (5% of the binding), and three were lower by 0.2 to 0.9 eV. 126 reactions' tops moved by 0.15 eV (13% of their mean distance from the gas's level): 12 were lower by 0.2 to 1.3 eV, and 14 higher by 0.2 to 1.0. So the fastest rate at 250 °C moved over a hundredfold on 17 of 75 faces. Both searches share their potentials and their rules for sites, and can miss the same path. These are calculated steps on ideal slabs, and no forecast of whether or where a film grows, even where the methods agree. A rule that we built on such steps called 22 of 50 published cases of selective deposition rightly (44%), where always saying “no selectivity” gets 25."], "members": [{"member": "bare Cu(111)", "note": "SiH₂I₂ → SiHI₂* + H*. Its top is a constrained structure, and no saddle.", "r²SCAN+rVV10": 0.07, "rev-vdW-DF2": 0.3, "optB88-vdW": 0.16}, {"member": "bare TiN(100)", "note": "SiH₂I₂ → SiH₂I* + I*.", "rev-vdW-DF2": -0.34, "optB88-vdW": -0.49}, {"member": "bare W(110)", "note": "SiH₂I₂ → SiH₂I* + I*. It's taken to have no barrier, which DFT didn't test."}]}]}